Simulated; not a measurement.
{"formula": "Fr2CuMnS4", "space_group": "Fddd", "property": "Bader charges", "method": {"name": "r²SCAN+rVV10, with Bader's analysis of the density", "program": "our DFT code", "known_error": "In our tests on over 100 crystals, our DFT code's and VASP's mean charges of an element differed by 0.01 e in the median, and by about 0.3 e at most, in perchlorates, where our DFT code's match a calculation with all the electrons."}, "notes": ["A Bader charge is not an oxidation state: in a salt it's usually smaller, and in an alloy it also counts how the atoms share the space.", "Our own script averages the atoms' charges, and gives any maximum of the density on a bond between two like atoms of a non-metal or metalloid to those atoms.", "The values leave out spin–orbit coupling.", "The remaining notes are on the crystal's structure and ground state.", "Nearly all the compounds of Fr from which the hull is built are copies of like elements' compounds, so a missing competing phase is likelier than usual.", "Without a U, the gap in r²SCAN+rVV10 of a compound with moments on an open d shell can be several times too narrow.", "r²SCAN+rVV10 can choose the wrong magnetic order, or give one to a crystal that really has none."], "caution": "The crystal's structure or ground state is in some doubt; see the notes after the results.", "values": {"mean_charges_e": {"Fr": 0.84, "Cu": 0.57, "Mn": 1.17, "S": -0.85}, "mean_basin_volumes_Å3": {"Fr": 41.5, "Cu": 13.1, "Mn": 10.3, "S": 31.8}}, "structure": {"origin_choice": 2, "cell": {"a": 5.546, "b": 13.854, "c": 24.305}, "sites": [["Fr", "16g", 0.125, 0.125, 0.3012], ["Cu", "8a", 0.125, 0.125, 0.125], ["Mn", "8b", 0.125, 0.125, 0.625], ["S", "32h", 0.1056, 0.2874, 0.8254]], "relaxed_in": "r²SCAN+rVV10", "starting_structure": "a guess, made by putting other elements into another crystal's structure, with its cell estimated from like compounds, by learned potentials and a fit to DFT's volumes"}, "ground_state": {"method": "r²SCAN+rVV10", "program": "our DFT code", "energy_above_hull_meV_per_atom": 17, "magnetic_order": "ferromagnetic", "kind_of_order_is_decided_in_this_method": false}, "notes_on_the_results": {"notes": ["The remaining notes are on the crystal's structure and ground state.", "The magnetic order is undecided, since the lowest states are too close to rank with confidence."]}, "run_times": {"this_property": ["Our DFT code, r²SCAN+rVV10 single point with Bader charges (16 atoms, 192 k-points, spin-polarised): 1.8 min on 16 vCPUs (Intel Xeon)."]}}